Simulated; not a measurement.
{"title": "Diffusion of F through CoTi, as an interstitial", "series": ["F in intermetallic compounds, between the sites", "Light impurities in CoTi, between the sites"], "method": "Plane-wave PAW DFT in VASP 6.6.1, in a neutral periodic cell of the ideal crystal, of fixed size, with no spin–orbit coupling. The supercells have no spin, though PBEsol tested the guest's main structures for a moment. The learned potentials PET-MAD-S 1.6 and PET-OMAD-S 1.0 proposed structures and shaped the optimiser's steps, and give none of the values. r²SCAN relaxed them with quicker settings: a coarse 2×2×2 k-mesh, a smearing of 0.2 eV, a cutoff of 400 eV, and softer PAW datasets, some with fewer semicore shells. Those also gave the guest's force constants, by central differences with the host held still. Its final energies are single points at 500 eV, with the recommended or harder datasets, on a 5×5×5 mesh in the coarse mesh's density (Harris's energy), extrapolated from a smearing of 0.1 eV to none. For those each structure was given any symmetry that it had within 0.1 Å, and stretched to those datasets' lattice, which was relaxed at 800 eV. r²SCAN+rVV10, PBEsol and RPBE gave single points at those structures on the coarse mesh, stretched to each one's own lattice (for r²SCAN+rVV10 only to first order, by the pressure), and take r²SCAN's correction for the mesh and its force constants. Each relaxed its own gases and elements.", "search": "Between them the potentials found 34 forms and tried 261 paths. r²SCAN's runs on those that could matter numbered 84 for single points, 4 for relaxations and 12 for searches for saddles. Each new saddle that converged was followed down to its ends. Twenty random cases were searched again, harder and from another seed but with the same potentials. They gave no path that was over 0.02 eV (1%) lower. The guest may push out a host atom that stays near, but the crystal has no other defect. In a real film, grain boundaries are often much faster than the lattice.", "definitions": "A migration barrier is the highest saddle of the lowest path found on which the guest can travel without end in those directions, over its lowest form. Directions are on the conventional cell's three axes. The diffusivity is a lone interstitial's, from harmonic transition-state theory for each hop found, summed over the crystal's network of them. It counts only the guest's own vibrations, and leaves out the host's, tunnelling, recrossing, expansion, melting and changes of phase. The theory fails where a barrier is under a few kT, and an error of 0.1 eV is 0.75 decades at 400 °C. The activation energy and D₀ are those of the tangent to ln D against 1/kT. The permeability is the interstitials' steady flux times a film's thickness, with 1 bar of each named gas on one side and no guest on the other. It assumes a dilute solution, surfaces in equilibrium with the gases, and that no compound of the guest forms, so under a reactive gas it's only a coefficient, to be scaled down to the guest's real activity. A relaxation volume is the defect's swelling of the crystal at a fixed shape: the rise in the cell's pressure times its volume, over the bulk modulus for an even scaling of the perfect crystal. A free crystal's can differ much where the crystal is anisotropic or its atoms shift under pressure, and a small one even in sign. The strain energy is roughly what the even swelling would release, and hasn't been taken off.", "known_errors": "We found no sound measurement for this sort of guest and host, so these values are unchecked. In tests, a still finer mesh moved barriers by up to 0.04 eV (3%) in eight cases, harder datasets at 600 eV by up to 0.01 eV (1%) in six, and a self-consistent density by as much in five. The fine mesh's own correction can be 0.2 eV (about 10%), so the path that the coarse one chose may not be quite the lowest. The cell's size wasn't tested. Relaxation volumes come from the coarse mesh, and were up to 12% off for five interstitials, and probably about 20% for copper's vacancy, though one doubtful test gave 50%. A hop that seemed to lie well under the highest had only one single point, which can miss its top.", "doubts": ["Some of these results are doubtful; see the notes after them."], "host": {"name": "CoTi", "structure": "CsCl type", "space_group": "Pm-3m (221)", "r²SCAN lattice constants, Å": [2.954, 2.954, 2.954], "r²SCAN bulk modulus, under a uniform stretch with no relaxation, GPa": 197, "supercell": "108 sites, about 13 Å or more from their images", "formation energy, eV per atom": {"r²SCAN": -0.28, "r²SCAN+rVV10": -0.28, "PBEsol": -0.41, "RPBE": -0.35}, "r²SCAN mean Bader charges, e": {"Co": -1.3, "Ti": 1.3}}, "values": {"migration barrier in all three dimensions, eV": {"static": {"r²SCAN": 0.18, "r²SCAN+rVV10": 0.17, "PBEsol": 0.59, "RPBE": 0.6}, "with zero-point energies": {"r²SCAN": 0.16, "r²SCAN+rVV10": 0.16, "PBEsol": 0.58, "RPBE": 0.58}}, "agreement": "r²SCAN, r²SCAN+rVV10, PBEsol and RPBE put the lowest static barrier from 0.17 to 0.60 eV, a spread of 239% of r²SCAN's value. Only r²SCAN is at its own minimum and saddle, which may explain part of that.", "diffusivity": {"log₁₀ D, with D in m²/s": {"100 °C": {"r²SCAN": -9.7, "r²SCAN+rVV10": -9.8, "PBEsol": -14.4, "RPBE": -14.4}, "400 °C": {"r²SCAN": -8.8, "r²SCAN+rVV10": -8.8, "PBEsol": -10.8, "RPBE": -10.8}, "800 °C": {"r²SCAN": -8.3, "r²SCAN+rVV10": -8.4, "PBEsol": -9.2, "RPBE": -9.2}}, "activation energy at 400 °C, eV": {"r²SCAN": 0.16, "r²SCAN+rVV10": 0.16, "PBEsol": 0.59, "RPBE": 0.6}, "log₁₀ D₀ at 400 °C, with D₀ in m²/s": {"r²SCAN": -7.6, "r²SCAN+rVV10": -7.6, "PBEsol": -6.4, "RPBE": -6.4}}, "log₁₀ of the permeability, in atoms m⁻¹ s⁻¹": {"under F₂": {"100 °C": {"r²SCAN": 45.3, "r²SCAN+rVV10": 44.9, "PBEsol": 31.1, "RPBE": 26.8}, "400 °C": {"r²SCAN": 33.3, "r²SCAN+rVV10": 33.1, "PBEsol": 25.5, "RPBE": 23.1}, "800 °C": {"r²SCAN": 27.9, "r²SCAN+rVV10": 27.7, "PBEsol": 22.9, "RPBE": 21.4}}, "under HF and H₂": {"100 °C": {"r²SCAN": 7.9, "r²SCAN+rVV10": 7.5, "PBEsol": -6.0, "RPBE": -8.9}, "400 °C": {"r²SCAN": 12.4, "r²SCAN+rVV10": 12.3, "PBEsol": 4.8, "RPBE": 3.1}, "800 °C": {"r²SCAN": 14.6, "r²SCAN+rVV10": 14.5, "PBEsol": 9.8, "RPBE": 8.8}}}}, "the lowest form, in r²SCAN": {"form": "The guest lies 1.27 Å from the nearest site, which is one of Ti. Sites with no atom of their own within 0.7 Å: Ti (1.3 Å from the guest), Co (1.3 Å from the guest). An atom of Ti (2.0 Å from the guest) lies off the sites, or shares one. An atom of Co (2.0 Å from the guest) lies off the sites, or shares one.", "guest's nearest atoms' distances, Å": {"Ti": [1.98, 2.13, 2.18, 2.21], "Co": [2.03]}, "guest's Bader charge, e": -0.85, "guest's Bader volume, Å³": 8.4, "relaxation volume, Å³": 16.0, "strain energy of the fixed cell, eV": 0.11, "atoms around the guest (x y z from it, Å)": "Ti -1.03 -1.07 1.31; Co 1.14 1.14 -1.23; Ti -0.65 -0.70 -1.91; Ti 1.99 -0.66 0.60; Ti -0.68 2.00 0.65; Co -2.47 0.92 -0.68; Co 0.91 0.85 2.46; Co 0.83 -2.51 -0.86; Ti 2.22 2.24 0.60; Ti -0.75 2.23 -2.27; Co -2.23 -2.34 -0.61; Co 1.01 -1.99 2.41; Ti 2.24 -0.77 -2.31; Co -2.28 0.98 2.23"}, "the highest saddle for travel in all three dimensions, in r²SCAN": {"on a hop in which": "the guest moves 1.23 Å", "form": "The guest lies 1.41 Å from the nearest site, which is one of Co.", "guest's nearest atoms' distances, Å": {"Ti": [2.03, 2.06, 2.1], "Co": [2.06, 2.15]}, "guest's Bader charge, e": -0.84, "guest's Bader volume, Å³": 8.4, "relaxation volume, Å³": 16.0, "strain energy of the fixed cell, eV": 0.11, "atoms around the guest (x y z from it, Å)": "Ti 1.49 0.38 1.33; Ti -1.73 0.11 1.11; Co -0.87 -1.71 -0.74; Ti 1.05 0.15 -1.81; Co -0.37 2.01 -0.66; Ti -1.99 0.20 -1.93; Ti 0.91 -2.63 0.98; Co 2.69 -1.38 -0.49; Co -0.43 -1.32 2.78; Co 2.56 1.72 -0.68; Co -0.33 1.67 2.72; Ti 0.90 -2.74 -1.90; Ti 1.09 3.13 1.10"}, "path": {"about": "These hops can be repeated without end, with any steps between forms that differ by under 0.35 Å, which are taken to have no barrier and aren't listed. Energies here are r²SCAN's with the quicker settings, which can be 0.1 eV or more off, over form A, which is the lowest. A form with no energy wasn't fully relaxed in DFT, and its shape may be a learned potential's.", "forms": {"A": {"energy, eV": 0.0, "form": "The guest lies 1.27 Å from the nearest site, which is one of Ti. Sites with no atom of their own within 0.7 Å: Ti (1.3 Å from the guest), Co (1.3 Å from the guest). An atom of Ti (2.0 Å from the guest) lies off the sites, or shares one. An atom of Co (2.0 Å from the guest) lies off the sites, or shares one.", "guest's nearest atoms' distances, Å": {"Ti": [1.98, 2.13, 2.18, 2.21], "Co": [2.03]}}, "B": {"energy, eV": -0.04, "form": "The guest lies 1.46 Å from the nearest site, which is one of Co.", "guest's nearest atoms' distances, Å": {"Co": [2.04, 2.07], "Ti": [2.09, 2.1, 2.16, 2.17]}}}, "hops": [{"from": "B", "to": "A", "in which": "the guest moves 1.23 Å", "top, eV": 0.16}, {"from": "A", "to": "B", "in which": "the guest moves 1.23 Å", "top, eV": 0.16}]}, "notes_on_the_results": {"doubts": ["With spin, both r²SCAN and PBEsol make this crystal ferromagnetic, which may well be an error of theirs. These runs leave that out.", "With the lowest interstitial the whole cell distorts (its far half by 0.18 Å), so its energy may depend much on the cell's size.", "With the highest saddle the whole cell distorts (its far half by 0.17 Å), so its energy may depend much on the cell's size."]}, "run_times": ["a perfect crystal, relaxed in r²SCAN in VASP, 4 runs (2 atoms): 70 to 251 s each on 32 vCPUs (AMD EPYC).", "a perfect crystal, relaxed in PBEsol in VASP, 3 runs (2 atoms): 37 to 151 s each on 32 vCPUs (AMD EPYC, Intel Xeon).", "a perfect crystal, relaxed in RPBE in VASP, 3 runs (2 atoms): 44 to 172 s each on 32 vCPUs (AMD EPYC, Intel Xeon).", "a perfect crystal, relaxed in r²SCAN+rVV10 in VASP, 3 runs (2 atoms): 136 to 262 s each on 32 vCPUs (AMD EPYC).", "a reference gas, relaxed in r²SCAN in VASP, with its vibrations, 3 runs (2 atoms): 197 to 355 s each on 16 vCPUs (AMD EPYC, Intel Xeon).", "a reference gas, relaxed in PBEsol in VASP, with its vibrations, 3 runs (2 atoms): 142 to 195 s each on 16 vCPUs (AMD EPYC, Intel Xeon).", "a reference gas, relaxed in RPBE in VASP, with its vibrations, 3 runs (2 atoms): 90 to 153 s each on 16 vCPUs (AMD EPYC).", "a reference gas, relaxed in r²SCAN+rVV10 in VASP, with its vibrations, 3 runs (2 atoms): 550 to 829 s each on 16 vCPUs (AMD EPYC).", "single points in r²SCAN and r²SCAN+rVV10 in VASP, with Bader charges by critic2, and r²SCAN's levels on the fine mesh, 6 runs (108 to 109 atoms): 5,205 to 20,526 s each on 32 vCPUs (AMD EPYC, Intel Xeon).", "a PBEsol single point in VASP, on the coarse mesh, 6 runs (108 to 109 atoms): 1,688 to 1,964 s each on 16 vCPUs (AMD EPYC, Intel Xeon).", "a RPBE single point in VASP, on the coarse mesh, 6 runs (108 to 109 atoms): 1,320 to 1,908 s each on 16 vCPUs (AMD EPYC, Intel Xeon).", "a search for forms and paths with the learned potential PET-MAD-S 1.6, which only proposes structures (109 atoms): 2,036 s on 8 vCPUs (Intel Xeon).", "a search for forms and paths with the learned potential PET-OMAD-S 1.0, which only proposes structures (109 atoms): 461 s on 8 vCPUs (Intel Xeon).", "the choice of the next runs, with any further paths from the learned potential PET-MAD-S 1.6, 9 runs: 3 to 87 s each on 4 vCPUs (AMD EPYC, Intel Xeon).", "a r²SCAN single point in VASP, to screen a proposed structure, 84 runs (109 atoms): 1,088 to 4,657 s each on 16 vCPUs (AMD EPYC, Intel Xeon).", "a r²SCAN relaxation in VASP, with the guest's force constants, 4 runs (109 atoms): 5,456 to 11,583 s each on 32 vCPUs (AMD EPYC, Intel Xeon).", "a r²SCAN search for a saddle in VASP, with the guest's force constants and a descent to its ends, 8 runs (109 atoms): 6,082 to 28,299 s each on 32 vCPUs (AMD EPYC, Intel Xeon).", "a r²SCAN search for a saddle in VASP, from an elastic band, with the guest's force constants and a descent to its ends, 4 runs (109 atoms): 7,128 to 37,662 s each on 32 vCPUs (AMD EPYC, Intel Xeon).", "PBEsol single points in VASP, with and without spin, 2 runs (109 atoms): 4,663 to 7,042 s each on 16 vCPUs (Intel Xeon)."]}